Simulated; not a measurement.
{"subject": "Diffusion of Cu in place of Ti, with one Ti vacancy, along the Σ5 (310)[001] symmetric tilt boundary of TiN (rock salt)", "series": ["Vacancies, alone or with a guest, diffusing along the Σ5 (310)[001] symmetric tilt boundary of TiN (rock salt), in which the moving element changes", "Diffusion of Cu in place of Ti, with one Ti vacancy, along grain boundaries of TiN (rock salt), in which the boundary changes"], "method": "Plane-wave PAW r²SCAN, at a cutoff of 510 eV, with no spin–orbit coupling, zero-point energy, tunnelling or entropy. The periodic cell has 152 sites and one defect, 7.9 Å from its images. Its size is fixed, as are the atoms at its second boundary, 13.4 Å away. The perfect crystal's cell has 128 sites, and meshes that are about as dense. The perfect crystal's lowest form was also relaxed in r²SCAN in a cell of 432 sites. That changes its lowest energy by -0.10 eV in r²SCAN, and the segregation energies count from there. PBEsol and RPBE take r²SCAN's change. The perfect crystal's barriers are still the smaller cell's. A learned potential proposed the defect's forms and the hops between them, some of several atoms at once, within about 4.5 Å of the boundary. An optimiser of ours then relaxed on r²SCAN's forces the forms that might be lowest, and the forms and saddles of the lowest routes, aiming at 0.03 eV/Å, on 6 k-points and with a Gaussian smearing of 0.25 eV. Those runs had no spin. It passed by those of the host's hops that the potential, corrected by the case's DFT results, put about 0.3 eV or more under their route's top. Each relaxed hop was traced from end to end, in steps that move no atom by more than about 1 Å, so a short one may have no points but its ends and its top. No frequencies were calculated. Each energy is a single point on 36 k-points, with a search for lower electronic states, extrapolated from a smearing of 0.15 eV. There the program solves a few k-points and interpolates to the rest, and the search's trials take a coarser mesh. The other methods are such single points on r²SCAN's deciding structures, on 36 k-points, scaled to their own volume of TiN: PBEsol (480 eV, lengths × 0.9931) and RPBE (480 eV, lengths × 1.01). Lengths, charges and moments are r²SCAN's. A route is a chain of hops that carries Cu on without end, at least partly along the named direction, and its migration barrier is its highest point over that defect's lowest form. A guest and its vacancy or extra atom travel together, within about half the cell's width, so routes on which they part are left out. Of the host's atoms only Ti was sent from site to site, so forms and routes with antisites weren't sought, though any that turned up count. They could raise or lower the barrier. Each migration barrier counts from the lowest state in its own cell, so where the boundary binds the mover it can have a higher one than the crystal and still carry more.", "known_errors": "In random cases without a gap, a second search, twice as hard and on another potential, changed the easiest direction's value by 0.03 eV on average (2% of the mean value), and by over 0.1 eV in 4 of 32, and the other direction's by 0.02 eV on average (1% of the mean value), and by over 0.1 eV in 3 of 32. In tests, mostly of metals' grain boundaries, a new search in a cell of about twice the area changed the easiest direction's value by 0.15 eV on average (8% of the mean value), and by over 0.1 eV in 7 of 12, and the other direction's by 0.13 eV on average (6% of the mean value), and by over 0.1 eV in 3 of 11. One ordered boundary or interface at 0 K isn't a real one, which is more disordered and has many routes. ", "lab_check": "Too few measurements could be compared to pass or fail our migration barriers in conducting compounds. The mean error of r²SCAN was 1.56 eV for 3 loosely measured activation energies of guests in films of TiN (205% of their size, with all of ours too high). Such measurements disagree widely, and a film may have open gaps between its grains.", "clean_boundary": {"method": "r²SCAN", "crystal": "rock salt", "sigma": 5, "disorientation_deg": 36.87, "energy_J_m2": 1.994, "excess_volume_A": 0.64, "work_of_separation_J_m2": 2.0, "roomiest_hole_radius_A": 2.1, "roomiest_hole_radius_in_the_bulk_A": 1.83, "repeat_in_coincidence_cells": 1, "found_by": "A search of 609 trials on interatomic potentials, ranked by the learned PET-MAD, varied the grains' slide, the boundary's number of atoms and its repeat, at the crystal's composition. r²SCAN relaxed the lowest candidates, and this is the lowest of those that ended soundly, or the simplest that ties with it. Another form lies within 3% of its energy."}, "in_the_perfect_crystal": [{"defect": "Cu in place of Ti, with one Ti vacancy", "searched": {"PET-MAD": {"starts": 20, "forms": 4, "paths": 11}, "r²SCAN": {"forms": 4, "paths": 2}}, "forms": [{"form": "A", "Cu": {"neighbours_A": {"N": [2.11, 2.13, 2.17, 2.18, 2.25, 2.27]}, "next_atom_beyond_those_A": 2.9, "Voronoi_volume_A3": 10.3, "from_the_nearest_Ti_site_A": 0.1, "Bader_charge_e": 0.77}, "emptiest_Ti_site_before_it_was_emptied": {"neighbours_A": {"N": [2.12, 2.12, 2.12, 2.12, 2.12, 2.12]}, "next_atom_beyond_those_A": 2.99, "Voronoi_volume_A3": 9.5}, "nearest_atom_to_that_site_now_A": 2.18, "Cu_to_that_A": 5.88, "over_the_lowest_form_eV": {"r²SCAN": 0.0}}, {"form": "B", "Cu": {"neighbours_A": {"N": [2.11, 2.14, 2.18, 2.19, 2.23, 2.26]}, "next_atom_beyond_those_A": 2.91, "Voronoi_volume_A3": 10.3, "from_the_nearest_Ti_site_A": 0.09, "Bader_charge_e": 0.77}, "emptiest_Ti_site_before_it_was_emptied": {"neighbours_A": {"N": [2.12, 2.12, 2.12, 2.12, 2.12, 2.12]}, "next_atom_beyond_those_A": 2.99, "Voronoi_volume_A3": 9.5}, "nearest_atom_to_that_site_now_A": 2.18, "Cu_to_that_A": 5.11, "over_the_lowest_form_eV": {"r²SCAN": 0.0}}, {"form": "C", "Cu": {"neighbours_A": {"N": [1.91, 1.91, 2.23, 2.23]}, "next_atom_beyond_those_A": 2.64, "Voronoi_volume_A3": 10.6, "from_the_nearest_Ti_site_A": 0.59, "Bader_charge_e": 0.75}, "emptiest_Ti_site_before_it_was_emptied": {"neighbours_A": {"N": [2.12, 2.12, 2.12, 2.12, 2.12, 2.12]}, "next_atom_beyond_those_A": 2.99, "Voronoi_volume_A3": 9.5}, "nearest_atom_to_that_site_now_A": 2.17, "Cu_to_that_A": 2.4, "over_the_lowest_form_eV": {"r²SCAN": 0.03}}], "main_hops": [{"hop": 1, "between_forms": ["C", "C"], "atoms_that_move_A": [["Cu", 1.81]], "Cu_at_the_top": {"neighbours_A": {"N": [1.77, 1.77]}, "next_atom_beyond_those_A": 2.58, "Voronoi_volume_A3": 11.4, "Bader_charge_e": 0.62}, "top_over_its_two_ends_eV": {"r²SCAN": [0.23, 0.23]}, "top_over_the_lowest_form_eV": {"r²SCAN": 0.25}}, {"hop": 2, "between_forms": ["C", "C"], "atoms_that_move_A": [["Ti", 2.86]], "Ti_at_the_top": {"neighbours_A": {"N": [1.84, 1.9, 1.97, 2.19]}, "next_atom_beyond_those_A": 2.47, "Voronoi_volume_A3": 10.7, "Bader_charge_e": 1.91}, "top_over_its_two_ends_eV": {"r²SCAN": [2.88, 2.88]}, "top_over_the_lowest_form_eV": {"r²SCAN": 2.91}}], "lowest_route_in_any_direction": {"hops_in_a_repeat": 4, "repeat_A": 3.0, "highest_hop": 2, "migration_barrier_eV": {"r²SCAN": 2.91, "PBEsol": 3.0, "RPBE": 2.62}}}], "at_the_boundary": [{"defect": "Cu in place of Ti, with one Ti vacancy", "searched": {"PET-MAD": {"starts": 112, "forms": 124, "paths": 650}, "r²SCAN": {"forms": 21, "paths": 17, "further_tops_looked_at": 15}}, "forms": [{"form": "A", "Cu": {"height_A": 0.68, "neighbours_A": {"N": [2.02, 2.02, 2.12, 2.19]}, "next_atom_beyond_those_A": 2.66, "Voronoi_volume_A3": 11.9, "from_the_nearest_Ti_site_A": 0.26, "Bader_charge_e": 0.57}, "emptiest_Ti_site_before_it_was_emptied": {"height_A": 0.69, "neighbours_A": {"N": [2.04, 2.08, 2.12, 2.12, 2.29]}, "next_atom_beyond_those_A": 2.88, "Voronoi_volume_A3": 11.5}, "nearest_atom_to_that_site_now_A": 2.06, "Cu_to_that_A": 4.24, "over_the_lowest_form_eV": {"r²SCAN": 0.0}}, {"form": "B", "Cu": {"height_A": 0.56, "neighbours_A": {"N": [1.98, 2.04, 2.19, 2.33]}, "next_atom_beyond_those_A": 2.69, "Voronoi_volume_A3": 12.3, "from_the_nearest_Ti_site_A": 0.62, "Bader_charge_e": 0.56}, "emptiest_Ti_site_before_it_was_emptied": {"height_A": 2.15, "neighbours_A": {"N": [1.97, 2.09, 2.1, 2.12, 2.12]}, "next_atom_beyond_those_A": 2.86, "Voronoi_volume_A3": 10.8}, "nearest_atom_to_that_site_now_A": 1.99, "Cu_to_that_A": 5.1, "over_the_lowest_form_eV": {"r²SCAN": 0.47}}, {"form": "C", "Cu": {"height_A": 0.26, "neighbours_A": {"N": [2.14, 2.19, 2.19, 2.2]}, "next_atom_beyond_those_A": 2.56, "Voronoi_volume_A3": 13.5, "from_the_nearest_Ti_site_A": 0.46, "Bader_charge_e": 0.72}, "emptiest_Ti_site_before_it_was_emptied": {"height_A": 2.15, "neighbours_A": {"N": [1.97, 2.09, 2.1, 2.12, 2.12]}, "next_atom_beyond_those_A": 2.86, "Voronoi_volume_A3": 10.8}, "nearest_atom_to_that_site_now_A": 2.01, "Cu_to_that_A": 2.44, "over_the_lowest_form_eV": {"r²SCAN": 0.74}}, {"form": "D", "Cu": {"height_A": 0.14, "neighbours_A": {"N": [1.83, 1.85]}, "next_atom_beyond_those_A": 2.63, "Voronoi_volume_A3": 14.6, "from_the_nearest_Ti_site_A": 1.38, "Bader_charge_e": 0.57}, "emptiest_Ti_site_before_it_was_emptied": {"height_A": 0.69, "neighbours_A": {"N": [2.04, 2.08, 2.12, 2.12, 2.29]}, "next_atom_beyond_those_A": 2.88, "Voronoi_volume_A3": 11.5}, "nearest_atom_to_that_site_now_A": 1.67, "Cu_to_that_A": 1.67, "over_the_lowest_form_eV": {"r²SCAN": 0.74}}, {"form": "E", "Cu": {"height_A": 0.59, "neighbours_A": {"N": [2.11, 2.16, 2.21, 2.21, 2.21]}, "next_atom_beyond_those_A": 2.76, "Voronoi_volume_A3": 12.0, "from_the_nearest_Ti_site_A": 0.16, "Bader_charge_e": 0.65}, "emptiest_Ti_site_before_it_was_emptied": {"height_A": 3.29, "neighbours_A": {"N": [2.12, 2.12, 2.12, 2.13, 2.14, 2.25]}, "next_atom_beyond_those_A": 2.86, "Voronoi_volume_A3": 9.8}, "nearest_atom_to_that_site_now_A": 2.14, "Cu_to_that_A": 4.48, "over_the_lowest_form_eV": {"r²SCAN": 0.86}}, {"form": "F", "Cu": {"height_A": 0.58, "neighbours_A": {"N": [2.08, 2.18, 2.19, 2.24, 2.26]}, "next_atom_beyond_those_A": 2.79, "Voronoi_volume_A3": 12.1, "from_the_nearest_Ti_site_A": 0.17, "Bader_charge_e": 0.66}, "emptiest_Ti_site_before_it_was_emptied": {"height_A": 0.69, "neighbours_A": {"N": [2.04, 2.08, 2.12, 2.12, 2.29]}, "next_atom_beyond_those_A": 2.88, "Voronoi_volume_A3": 11.5}, "nearest_atom_to_that_site_now_A": 2.1, "Cu_to_that_A": 3.7, "over_the_lowest_form_eV": {"r²SCAN": 0.87}}, {"form": "G", "Cu": {"height_A": 0.65, "neighbours_A": {"N": [2.01, 2.17, 2.17, 2.21, 2.47]}, "next_atom_beyond_those_A": 2.81, "Voronoi_volume_A3": 12.3, "from_the_nearest_Ti_site_A": 0.19, "Bader_charge_e": 0.65}, "emptiest_Ti_site_before_it_was_emptied": {"height_A": 0.69, "neighbours_A": {"N": [2.04, 2.08, 2.12, 2.12, 2.29]}, "next_atom_beyond_those_A": 2.88, "Voronoi_volume_A3": 11.5}, "nearest_atom_to_that_site_now_A": 2.11, "Cu_to_that_A": 3.43, "over_the_lowest_form_eV": {"r²SCAN": 0.88}}], "main_hops": [{"hop": 1, "between_forms": ["F", "G"], "atoms_that_move_A": [["Cu", 3.51]], "Cu_at_the_top": {"height_A": 0.23, "neighbours_A": {"N": [1.92, 2.16, 2.26, 2.45], "Ti": [2.36, 2.4]}, "next_atom_beyond_those_A": 2.78, "Voronoi_volume_A3": 12.7, "Bader_charge_e": 0.52}, "top_over_its_two_ends_eV": {"r²SCAN": [1.34, 1.34]}, "top_over_the_lowest_form_eV": {"r²SCAN": 2.22}}, {"hop": 2, "between_forms": ["B", "D"], "atoms_that_move_A": [["Ti", 2.73], ["Cu", 1.42]], "Cu_at_the_top": {"height_A": 0.02, "neighbours_A": {"N": [1.85, 1.87]}, "next_atom_beyond_those_A": 2.74, "Voronoi_volume_A3": 14.4, "Bader_charge_e": 0.47}, "top_over_its_two_ends_eV": {"r²SCAN": [2.54, 2.26]}, "top_over_the_lowest_form_eV": {"r²SCAN": 3.0}}, {"hop": 3, "between_forms": ["E", "C"], "atoms_that_move_A": [["Ti", 2.74]], "Ti_at_the_top": {"height_A": 2.41, "neighbours_A": {"N": [1.94, 1.97, 2.0]}, "next_atom_beyond_those_A": 2.29, "Voronoi_volume_A3": 11.7, "Bader_charge_e": 1.81}, "top_over_its_two_ends_eV": {"r²SCAN": [2.2, 2.33]}, "top_over_the_lowest_form_eV": {"r²SCAN": 3.07}}], "lowest_route_along_[001]": {"hops_in_a_repeat": 14, "repeat_A": {"[001]": 4.23, "[1-30]": 0.0}, "highest_hop": 2, "migration_barrier_eV": {"r²SCAN": 3.0, "PBEsol": 3.28, "RPBE": 2.63}}, "lowest_route_along_[1-30]": {"hops_in_a_repeat": 10, "repeat_A": {"[001]": 0.0, "[1-30]": 6.69}, "highest_hop": 3, "migration_barrier_eV": {"r²SCAN": 3.07, "PBEsol": 3.18, "RPBE": 2.84}}}], "result": {"in the perfect crystal": {"migration_barrier_eV": {"r²SCAN": 2.91, "PBEsol": 3.0, "RPBE": 2.62}}, "along [001]": {"migration_barrier_eV": {"r²SCAN": 3.0, "PBEsol": 3.28, "RPBE": 2.63}}, "along [1-30]": {"migration_barrier_eV": {"r²SCAN": 3.07, "PBEsol": 3.18, "RPBE": 2.84}}, "segregation_energy_eV_negative_if_bound": {"r²SCAN": -1.45, "PBEsol": -1.48, "RPBE": -1.45}, "easiest_top_over_the_lowest_state_in_the_perfect_crystal_eV": {"r²SCAN": 1.56, "PBEsol": 1.7, "RPBE": 1.18}, "easiest_direction_less_the_perfect_crystal_eV": {"r²SCAN": 0.09, "PBEsol": 0.18, "RPBE": 0.02}, "agreement": "In r²SCAN and PBEsol the migration barrier is higher along the boundary. In RPBE the difference is within 0.05 eV of zero. They span 0.16 eV, or 89% of the largest.", "with_the_segregation_energy_counted": {"about": "That difference plus the segregation energy is the change in the activation energy of the flux that this defect carries, while it's dilute and in equilibrium with the perfect crystal. A strongly bound one soon fills its sites, and then gains less. Another defect may carry more.", "easiest_direction_less_the_perfect_crystal_eV": {"r²SCAN": -1.35, "PBEsol": -1.3, "RPBE": -1.43}, "agreement": "The methods agree on the sign. In r²SCAN, PBEsol and RPBE that flux has a lower activation energy along the boundary. They span 0.13 eV, or 9% of the largest."}, "log10_rates": {"about": "The common logarithm of (kT/h) exp(−E/kT), per second, with that migration barrier as E. The prefactor is assumed, and entropies and correlation are left out, so it may be off by a few powers of ten. It's for a defect that is already there.", "at_100_C": {"easiest direction": {"r²SCAN": -27.6, "PBEsol": -30.1, "RPBE": -22.6, "spread": 7.5}, "perfect crystal": {"r²SCAN": -26.4, "PBEsol": -27.6, "RPBE": -22.5, "spread": 5.1}}, "at_400_C": {"easiest direction": {"r²SCAN": -9.3, "PBEsol": -10.7, "RPBE": -6.5, "spread": 4.2}, "perfect crystal": {"r²SCAN": -8.6, "PBEsol": -9.3, "RPBE": -6.5, "spread": 2.8}}}}, "structures": {"of": "Cu in place of Ti, with one Ti vacancy, at the boundary, relaxed in r²SCAN", "cell_A": [[4.2322, 6.6917, 0.0], [-4.2322, 6.6917, 0.0], [0.0, 0.0, 26.7021]], "boundary_at_z_A": 13.35, "symbols": "N N N N N N N N Ti Ti Ti Ti Ti Ti Ti Ti N N N N N N N N N N N N N N N N N N N N N N N N N N N N N N N N N N N N N N N N N N N N N N N N N N N N N N N N N N N N N N N N N N N N Ti Ti Ti Ti Ti Ti Ti Ti Ti Ti Ti Ti Ti Ti Ti Ti Ti Ti Ti Ti Ti Ti Ti Ti Ti Ti Ti Ti Ti Ti Ti Ti Ti Ti Ti Ti Ti Ti Ti Ti Ti Ti Ti Ti Ti Ti Ti Ti Ti Ti Ti Ti Ti Ti Ti Ti Ti Ti Ti Ti Ti Ti Ti Ti Ti Ti Cu", "lowest_form_A": [[2.12, 6.31, 0.65], [0.0, 4.24, 1.18], [0.0, 0.9, 25.52], [2.12, 2.97, 26.06], [2.12, 13.0, 0.65], [0.0, 10.93, 1.18], [0.0, 7.59, 25.52], [2.12, 9.66, 26.06], [0.0, 6.26, 0.69], [2.12, 4.11, 1.06], [2.12, 0.76, 25.64], [0.0, 2.92, 26.01], [0.0, 12.96, 0.69], [2.12, 10.8, 1.06], [2.12, 7.46, 25.64], [0.0, 9.61, 26.01], [2.12, 2.38, 2.13], [0.0, 0.36, 2.59], [2.12, 5.06, 3.31], [0.0, 3.08, 4.04], [2.12, 1.06, 4.66], [0.0, 5.75, 5.34], [2.12, 3.78, 6.04], [0.0, 1.76, 6.66], [2.12, 6.45, 7.34], [0.0, 4.48, 8.04], [2.12, 2.48, 8.69], [0.0, 0.46, 9.36], [2.12, 5.18, 10.11], [0.0, 3.16, 10.65], [2.11, 1.18, 11.29], [0.0, 6.09, 12.17], [2.02, 3.86, 12.71], [2.12, 0.33, 14.0], [0.0, 2.26, 14.65], [2.12, 4.19, 15.42], [0.0, 6.23, 15.92], [2.12, 1.52, 16.7], [0.0, 3.56, 17.36], [2.12, 5.57, 17.99], [0.0, 0.89, 18.69], [2.12, 2.9, 19.37], [0.0, 4.92, 20.02], [2.12, 0.25, 20.68], [0.0, 2.26, 21.38], [2.12, 4.27, 22.04], [0.0, 6.3, 22.68], [2.12, 1.62, 23.42], [0.0, 3.64, 24.12], [2.12, 5.67, 24.6], [2.12, 9.08, 2.13], [0.0, 7.05, 2.59], [2.12, 11.75, 3.31], [0.0, 9.77, 4.03], [2.12, 7.75, 4.66], [0.0, 12.45, 5.34], [2.11, 10.47, 6.04], [0.0, 8.45, 6.66], [2.12, 13.14, 7.34], [0.0, 11.17, 8.05], [2.12, 9.17, 8.69], [0.0, 7.16, 9.36], [2.12, 11.88, 10.11], [0.0, 9.85, 10.7], [2.12, 7.88, 11.29], [0.0, 12.76, 12.18], [2.22, 10.55, 12.71], [2.12, 7.02, 14.0], [0.0, 8.98, 14.58], [2.11, 10.88, 15.42], [-0.0, 12.91, 15.92], [2.12, 8.22, 16.7], [0.0, 10.25, 17.34], [2.12, 12.26, 17.99], [0.0, 7.59, 18.68], [2.12, 9.6, 19.37], [0.0, 11.62, 20.02], [2.12, 6.94, 20.68], [0.0, 8.95, 21.37], [2.12, 10.97, 22.04], [0.0, 13.0, 22.68], [2.12, 8.31, 23.42], [0.0, 10.33, 24.12], [2.12, 12.36, 24.6], [-0.0, 2.42, 2.17], [2.12, 0.37, 2.58], [0.0, 5.06, 3.3], [2.12, 3.09, 4.06], [0.0, 1.03, 4.66], [2.12, 5.78, 5.36], [0.0, 3.76, 6.0], [2.12, 1.76, 6.68], [0.0, 6.46, 7.4], [2.13, 4.45, 8.04], [0.0, 2.51, 8.64], [2.11, 0.48, 9.31], [-0.0, 5.14, 10.1], [2.15, 3.2, 10.9], [0.0, 1.23, 11.16], [2.16, 6.04, 12.21], [-0.0, 0.34, 14.06], [2.09, 2.61, 14.12], [0.0, 4.13, 15.46], [2.12, 6.25, 15.92], [0.0, 1.52, 16.67], [2.12, 3.5, 17.36], [0.0, 5.62, 17.96], [2.12, 0.88, 18.72], [0.0, 2.92, 19.32], [2.12, 4.92, 20.02], [0.0, 0.24, 20.71], [2.12, 2.28, 21.35], [0.0, 4.24, 22.07], [2.12, 6.32, 22.65], [-0.0, 1.63, 23.42], [2.12, 3.66, 24.12], [0.0, 5.7, 24.56], [-0.0, 9.11, 2.17], [2.12, 7.06, 2.58], [0.0, 11.75, 3.3], [2.12, 9.78, 4.06], [0.0, 7.72, 4.67], [2.11, 12.47, 5.36], [0.0, 10.45, 5.99], [2.12, 8.45, 6.68], [0.0, 13.16, 7.4], [2.11, 11.14, 8.04], [0.0, 9.19, 8.64], [2.12, 7.17, 9.31], [0.0, 11.83, 10.19], [2.08, 9.9, 10.9], [0.0, 7.9, 11.17], [2.07, 12.74, 12.21], [0.0, 7.04, 14.06], [2.14, 9.3, 14.12], [0.0, 10.81, 15.44], [2.12, 12.94, 15.92], [0.0, 8.22, 16.66], [2.12, 10.2, 17.36], [-0.0, 12.31, 17.96], [2.12, 7.57, 18.72], [-0.0, 9.61, 19.32], [2.12, 11.61, 20.02], [0.0, 6.93, 20.71], [2.12, 8.97, 21.35], [-0.0, 10.93, 22.07], [2.12, 13.01, 22.65], [0.0, 8.32, 23.42], [2.12, 10.35, 24.12], [0.0, 12.4, 24.56], [0.0, 4.03, 12.67]], "top_of_the_easiest_route_A": [[2.12, 6.31, 0.65], [0.0, 4.24, 1.18], [0.0, 0.9, 25.52], [2.12, 2.97, 26.06], [2.12, 13.0, 0.65], [0.0, 10.93, 1.18], [0.0, 7.59, 25.52], [2.12, 9.66, 26.06], [0.0, 6.26, 0.69], [2.12, 4.11, 1.06], [2.12, 0.76, 25.64], [0.0, 2.92, 26.01], [0.0, 12.96, 0.69], [2.12, 10.8, 1.06], [2.12, 7.46, 25.64], [0.0, 9.61, 26.01], [2.1, 2.38, 2.11], [-0.01, 0.36, 2.58], [2.1, 5.05, 3.29], [-0.02, 3.07, 4.02], [2.09, 1.05, 4.65], [-0.03, 5.75, 5.32], [2.08, 3.77, 6.02], [-0.04, 1.75, 6.65], [2.06, 6.44, 7.32], [-0.05, 4.46, 8.02], [2.05, 2.46, 8.68], [-0.06, 0.46, 9.32], [2.04, 5.16, 10.04], [-0.08, 3.14, 10.69], [2.05, 1.15, 11.26], [-0.06, 6.04, 12.17], [2.16, 3.79, 12.68], [2.12, 0.21, 14.02], [0.17, 2.24, 14.68], [2.08, 4.19, 15.46], [0.06, 6.26, 15.98], [2.17, 1.57, 16.73], [0.06, 3.58, 17.41], [2.17, 5.58, 18.02], [0.05, 0.9, 18.7], [2.17, 2.93, 19.37], [0.04, 4.93, 20.04], [2.15, 0.27, 20.7], [0.03, 2.26, 21.4], [2.14, 4.28, 22.06], [0.02, 6.31, 22.69], [2.13, 1.62, 23.44], [0.01, 3.64, 24.12], [2.13, 5.67, 24.61], [2.1, 9.07, 2.11], [-0.02, 7.05, 2.58], [2.1, 11.74, 3.29], [-0.02, 9.76, 4.02], [2.09, 7.74, 4.65], [-0.03, 12.44, 5.32], [2.08, 10.46, 6.02], [-0.04, 8.45, 6.66], [2.07, 13.14, 7.32], [-0.05, 11.15, 7.99], [2.06, 9.16, 8.69], [-0.06, 7.14, 9.33], [2.06, 11.86, 10.06], [-0.07, 9.85, 10.65], [2.03, 7.85, 11.26], [-0.08, 12.69, 12.05], [1.81, 10.57, 12.77], [2.11, 6.71, 14.0], [-0.1, 8.86, 14.45], [2.36, 11.07, 15.65], [0.05, 12.95, 15.98], [2.17, 8.24, 16.73], [0.07, 10.26, 17.37], [2.17, 12.3, 18.05], [0.05, 7.61, 18.69], [2.16, 9.61, 19.4], [0.04, 11.62, 20.04], [2.15, 6.95, 20.7], [0.03, 8.95, 21.41], [2.14, 10.97, 22.06], [0.02, 13.0, 22.7], [2.13, 8.31, 23.44], [0.01, 10.33, 24.12], [2.13, 12.36, 24.61], [-0.01, 2.41, 2.16], [2.1, 0.37, 2.57], [-0.02, 5.06, 3.29], [2.09, 3.08, 4.05], [-0.03, 1.02, 4.65], [2.08, 5.77, 5.34], [-0.04, 3.75, 5.98], [2.08, 1.76, 6.67], [-0.05, 6.46, 7.38], [2.05, 4.44, 8.0], [-0.06, 2.49, 8.64], [2.05, 0.44, 9.29], [-0.07, 5.11, 10.1], [1.98, 3.13, 10.75], [-0.07, 1.16, 11.18], [1.96, 6.06, 12.2], [0.01, 0.22, 14.1], [2.15, 2.66, 14.26], [0.06, 4.13, 15.54], [2.16, 6.25, 15.93], [0.01, 1.57, 16.68], [2.26, 3.53, 17.35], [0.06, 5.64, 18.0], [2.14, 0.91, 18.75], [0.05, 2.94, 19.36], [2.16, 4.92, 20.04], [0.03, 0.25, 20.71], [2.15, 2.29, 21.37], [0.03, 4.25, 22.08], [2.14, 6.32, 22.66], [0.02, 1.63, 23.43], [2.13, 3.67, 24.13], [0.01, 5.7, 24.57], [-0.01, 9.1, 2.16], [2.1, 7.06, 2.57], [-0.02, 11.75, 3.29], [2.09, 9.78, 4.05], [-0.03, 7.71, 4.64], [2.09, 12.46, 5.34], [-0.04, 10.44, 5.98], [2.07, 8.44, 6.66], [-0.05, 13.14, 7.36], [2.08, 11.13, 8.01], [-0.05, 9.2, 8.67], [2.06, 7.14, 9.28], [-0.06, 11.85, 9.99], [2.09, 9.85, 10.83], [-0.07, 7.86, 11.14], [2.12, 12.74, 12.21], [-0.18, 10.78, 12.43], [-0.01, 6.94, 14.07], [0.97, 10.47, 14.62], [2.16, 13.03, 15.99], [0.09, 8.27, 16.68], [2.11, 10.21, 17.42], [0.05, 12.29, 17.92], [2.18, 7.58, 18.74], [0.05, 9.6, 19.39], [2.15, 11.64, 20.05], [0.04, 6.94, 20.71], [2.14, 8.98, 21.37], [0.03, 10.94, 22.09], [2.13, 13.01, 22.66], [0.02, 8.32, 23.43], [2.13, 10.36, 24.13], [0.01, 12.4, 24.57], [-1.0, 2.83, 13.37]]}, "run_times": ["search for forms and paths on the learned potential PET-MAD (151 atoms): 5,322 s on 16 vCPUs (AMD EPYC).", "r²SCAN relaxations of forms, paths and saddles in the DFT code, 51 runs (127 to 151 atoms): 192 to 4,074 s each on 8 vCPUs (AMD EPYC).", "search for forms and paths on the learned potential PET-MAD, 14 runs (127 to 151 atoms): 2 to 2,688 s each on 8 vCPUs (AMD EPYC, Intel Xeon).", "r²SCAN single point, with a search for lower electronic states, in the DFT code, 7 runs (127 to 432 atoms): 39 to 154 s each on one H100.", "r²SCAN single point, with a search for lower electronic states, in the DFT code, 11 runs (127 to 151 atoms): 30 to 52 s each on one H200.", "PBEsol stresses of the perfect crystal, for its lattice, in the DFT code (2 atoms): 5 s on 16 vCPUs (AMD EPYC).", "PBEsol single point, with a search for lower electronic states, in the DFT code (151 atoms): 23 s on one H100.", "PBEsol single point, with a search for lower electronic states, in the DFT code, 5 runs (127 to 151 atoms): 23 to 38 s each on one H200.", "RPBE stresses of the perfect crystal, for its lattice, in the DFT code (2 atoms): 5 s on 16 vCPUs (AMD EPYC).", "RPBE single point, with a search for lower electronic states, in the DFT code, 4 runs (127 to 151 atoms): 22 to 25 s each on one H200.", "RPBE single point, with a search for lower electronic states, in the DFT code, 2 runs (127 to 151 atoms): 26 to 28 s each on one H100.", "r²SCAN single point, with a search for lower electronic states, in the DFT code, 2 runs (128 to 152 atoms): 316 to 600 s each on 16 vCPUs (AMD EPYC).", "PBEsol single point, with a search for lower electronic states, in the DFT code, 2 runs (128 to 152 atoms): 151 to 347 s each on 16 vCPUs (AMD EPYC).", "RPBE single point, with a search for lower electronic states, in the DFT code, 2 runs (128 to 152 atoms): 141 to 306 s each on 16 vCPUs (AMD EPYC).", "r²SCAN relaxation (127 atoms): 120 s on 8 vCPUs (AMD EPYC).", "r²SCAN relaxation (431 atoms): 25 s on one H100."]}